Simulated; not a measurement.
{"series": "Selective deposition: Hf(NMe₂)₄ [tetrakis(dimethylamido)hafnium] on a layer of MeSH [methanethiol] on each surface", "what_changes": "the surface", "about": "These values are gathered from the members' own records, and the series may have further members that aren't given here. A pair of members is compared in the methods that have both. The methods disagree on it if two put it in opposite orders, each by more than any stated margin, and it's otherwise too close to tell if one is within that margin. Signs are counted likewise. A percentage is null where the mean size is within the margin. Agreement between methods doesn't show that they're right.", "quantities": [{"quantity": "the whole precursor's adsorption energy on the full layer, in eV", "methods_and_checks": ["Plane-wave PAW DFT on slabs in the DFT code. Learned potentials proposed the structures, r²SCAN+rVV10 converged them, and any other method is a single point on those. Energies have no zero-point terms. Each member has the fastest of its searched reactions, by transition-state theory at 250 °C and 10 Pa, so the sort can change along the series. A product can fall back until its by-product leaves, or until a further step uses it up, which is assumed to take a second. An H atom that splits off an arriving molecule on a metal is assumed not to return. The layer is one packing in a small periodic cell, on an ideal slab, and a missing molecule repeats in every cell. A real layer has a range of gaps, and boundaries and dirt, and can spread aside to make room. A co-reactant can also change it, as by hydrolysing a silane's remaining ligands. So these numbers don't say whether a real film grows. No barrier in a layer has been checked against a measurement. Forty cases on layers were searched again, from another seed and with twice the effort. In r²SCAN+rVV10, 76 bound states moved by 0.06 eV on average (5% of the binding), and three were lower by 0.2 to 0.9 eV. 126 reactions' tops moved by 0.15 eV (13% of their mean distance from the gas's level): 12 were lower by 0.2 to 1.3 eV, and 14 higher by 0.2 to 1.0. So the fastest rate at 250 °C moved over a hundredfold on 17 of 75 faces. Both searches share their potentials and their rules for sites, and can miss the same path. These are calculated steps on ideal slabs, and no forecast of whether or where a film grows, even where the methods agree. A rule that we built on such steps called 22 of 50 published cases of selective deposition rightly (44%), where always saying “no selectivity” gets 25."], "members": [{"member": "amorphous HfO₂ with 6.7 OH per nm²", "r²SCAN+rVV10": -1.1, "rev-vdW-DF2": -0.85, "optB88-vdW": -1.29, "HSE06-D3(BJ)": -1.29, "ωB97M-V": -1.31}, {"member": "bare Cu(111)", "r²SCAN+rVV10": -0.67, "rev-vdW-DF2": -0.59, "optB88-vdW": -0.88}, {"member": "bare Ru(0001)", "r²SCAN+rVV10": -0.73, "rev-vdW-DF2": -0.58, "optB88-vdW": -0.86}, {"member": "bare W(110)", "r²SCAN+rVV10": -0.8, "rev-vdW-DF2": -0.64, "optB88-vdW": -0.94}], "agreement": {"margin": 0.1, "all methods": {"on_each_member's_sign": {"agree": 4, "disagree": 0}, "on_each_pair's_order": {"agree": 3, "disagree": 0, "too_close_to_tell": 3}}, "rev-vdW-DF2 against r²SCAN+rVV10": {"on_each_member's_sign": {"agree": 4, "disagree": 0}, "on_each_pair's_order": {"agree": 3, "disagree": 0, "too_close_to_tell": 3}, "mean_difference": 0.16, "mean_absolute_difference_as_percent_of_the_mean_size": 19.4, "mean_absolute_difference_in_changes_between_members_as_percent_of_their_mean_size": 38.2}, "optB88-vdW against r²SCAN+rVV10": {"on_each_member's_sign": {"agree": 4, "disagree": 0}, "on_each_pair's_order": {"agree": 3, "disagree": 0, "too_close_to_tell": 3}, "mean_difference": -0.167, "mean_absolute_difference_as_percent_of_the_mean_size": 20.3, "mean_absolute_difference_in_changes_between_members_as_percent_of_their_mean_size": 21.3}}}, {"quantity": "the energy of the fastest reaction's top on the full layer, from the reactants, in eV", "methods_and_checks": ["Plane-wave PAW DFT on slabs in the DFT code. Learned potentials proposed the structures, r²SCAN+rVV10 converged them, and any other method is a single point on those. Energies have no zero-point terms. Each member has the fastest of its searched reactions, by transition-state theory at 250 °C and 10 Pa, so the sort can change along the series. A product can fall back until its by-product leaves, or until a further step uses it up, which is assumed to take a second. An H atom that splits off an arriving molecule on a metal is assumed not to return. The layer is one packing in a small periodic cell, on an ideal slab, and a missing molecule repeats in every cell. A real layer has a range of gaps, and boundaries and dirt, and can spread aside to make room. A co-reactant can also change it, as by hydrolysing a silane's remaining ligands. So these numbers don't say whether a real film grows. No barrier in a layer has been checked against a measurement. Forty cases on layers were searched again, from another seed and with twice the effort. In r²SCAN+rVV10, 76 bound states moved by 0.06 eV on average (5% of the binding), and three were lower by 0.2 to 0.9 eV. 126 reactions' tops moved by 0.15 eV (13% of their mean distance from the gas's level): 12 were lower by 0.2 to 1.3 eV, and 14 higher by 0.2 to 1.0. So the fastest rate at 250 °C moved over a hundredfold on 17 of 75 faces. Both searches share their potentials and their rules for sites, and can miss the same path. These are calculated steps on ideal slabs, and no forecast of whether or where a film grows, even where the methods agree. A rule that we built on such steps called 22 of 50 published cases of selective deposition rightly (44%), where always saying “no selectivity” gets 25."], "members": [{"member": "amorphous HfO₂ with 6.7 OH per nm²", "note": "O–H* + Hf(NMe₂)₄ → O–Hf(NMe₂)₃* + HNMe₂. Its top is a constrained structure, and no saddle. Somewhere on its path other bonds changed too, or an inhibitor was pushed up.", "r²SCAN+rVV10": -1.32, "rev-vdW-DF2": -1.05, "optB88-vdW": -1.48, "HSE06-D3(BJ)": -1.4, "ωB97M-V": -1.5}, {"member": "bare Cu(111)", "note": "Hf(NMe₂)₄ → C₈H₂₃HfN₄* + H*, by C–H scission, where the product has changes beyond this equation (1 C–S bond formed with an inhibitor's S). Somewhere on its path inhibitors have moved across the face, with no barrier calculated for that. Somewhere on its path other bonds changed too, or an inhibitor was pushed up.", "rev-vdW-DF2": 1.36, "optB88-vdW": 1.03}, {"member": "bare Ru(0001)", "note": "Hf(NMe₂)₄ → C₈H₂₃HfN₄* + H*, by C–H scission.", "r²SCAN+rVV10": 0.96, "rev-vdW-DF2": 1.51, "optB88-vdW": 1.26}, {"member": "bare W(110)", "note": "Hf(NMe₂)₄ → C₈H₂₃HfN₄* + H*, by C–H scission. Its product has a HfC₈H₂₃N₄ with no bond to the face or the layer. Whether that would stay wasn't calculated.", "r²SCAN+rVV10": 2.61, "rev-vdW-DF2": 2.88, "optB88-vdW": 2.84}]}, {"quantity": "the whole precursor's adsorption energy on the layer with one molecule missing, in eV", "methods_and_checks": ["Plane-wave PAW DFT on slabs in the DFT code. Learned potentials proposed the structures, r²SCAN+rVV10 converged them, and any other method is a single point on those. Energies have no zero-point terms. Each member has the fastest of its searched reactions, by transition-state theory at 250 °C and 10 Pa, so the sort can change along the series. A product can fall back until its by-product leaves, or until a further step uses it up, which is assumed to take a second. An H atom that splits off an arriving molecule on a metal is assumed not to return. The layer is one packing in a small periodic cell, on an ideal slab, and a missing molecule repeats in every cell. A real layer has a range of gaps, and boundaries and dirt, and can spread aside to make room. A co-reactant can also change it, as by hydrolysing a silane's remaining ligands. So these numbers don't say whether a real film grows. No barrier in a layer has been checked against a measurement. Forty cases on layers were searched again, from another seed and with twice the effort. In r²SCAN+rVV10, 76 bound states moved by 0.06 eV on average (5% of the binding), and three were lower by 0.2 to 0.9 eV. 126 reactions' tops moved by 0.15 eV (13% of their mean distance from the gas's level): 12 were lower by 0.2 to 1.3 eV, and 14 higher by 0.2 to 1.0. So the fastest rate at 250 °C moved over a hundredfold on 17 of 75 faces. Both searches share their potentials and their rules for sites, and can miss the same path. These are calculated steps on ideal slabs, and no forecast of whether or where a film grows, even where the methods agree. A rule that we built on such steps called 22 of 50 published cases of selective deposition rightly (44%), where always saying “no selectivity” gets 25."], "members": [{"member": "amorphous HfO₂ with 6.7 OH per nm²", "rev-vdW-DF2": -1.1, "optB88-vdW": -1.49, "HSE06-D3(BJ)": -1.5, "ωB97M-V": -1.33}, {"member": "bare Cu(111)", "r²SCAN+rVV10": -0.79, "rev-vdW-DF2": -0.33, "optB88-vdW": -0.64}, {"member": "bare Ru(0001)", "r²SCAN+rVV10": -0.77, "rev-vdW-DF2": -0.26, "optB88-vdW": -0.55}, {"member": "bare W(110)", "r²SCAN+rVV10": -0.83, "rev-vdW-DF2": -0.67, "optB88-vdW": -0.97}]}, {"quantity": "the energy of the fastest reaction's top on the layer with one molecule missing, from the reactants, in eV", "methods_and_checks": ["Plane-wave PAW DFT on slabs in the DFT code. Learned potentials proposed the structures, r²SCAN+rVV10 converged them, and any other method is a single point on those. Energies have no zero-point terms. Each member has the fastest of its searched reactions, by transition-state theory at 250 °C and 10 Pa, so the sort can change along the series. A product can fall back until its by-product leaves, or until a further step uses it up, which is assumed to take a second. An H atom that splits off an arriving molecule on a metal is assumed not to return. The layer is one packing in a small periodic cell, on an ideal slab, and a missing molecule repeats in every cell. A real layer has a range of gaps, and boundaries and dirt, and can spread aside to make room. A co-reactant can also change it, as by hydrolysing a silane's remaining ligands. So these numbers don't say whether a real film grows. No barrier in a layer has been checked against a measurement. Forty cases on layers were searched again, from another seed and with twice the effort. In r²SCAN+rVV10, 76 bound states moved by 0.06 eV on average (5% of the binding), and three were lower by 0.2 to 0.9 eV. 126 reactions' tops moved by 0.15 eV (13% of their mean distance from the gas's level): 12 were lower by 0.2 to 1.3 eV, and 14 higher by 0.2 to 1.0. So the fastest rate at 250 °C moved over a hundredfold on 17 of 75 faces. Both searches share their potentials and their rules for sites, and can miss the same path. These are calculated steps on ideal slabs, and no forecast of whether or where a film grows, even where the methods agree. A rule that we built on such steps called 22 of 50 published cases of selective deposition rightly (44%), where always saying “no selectivity” gets 25."], "members": [{"member": "amorphous HfO₂ with 6.7 OH per nm²", "note": "O–H* + Hf(NMe₂)₄ → O–Hf(NMe₂)₃* + HNMe₂.", "r²SCAN+rVV10": -1.21, "rev-vdW-DF2": -1.07, "optB88-vdW": -1.45, "HSE06-D3(BJ)": -1.42, "ωB97M-V": -1.21}, {"member": "bare Cu(111)", "note": "Hf(NMe₂)₄ → C₈H₂₃HfN₄* + H*, by C–H scission. Its product has a HfC₈H₂₃N₄ with no bond to the face or the layer. Whether that would stay wasn't calculated. Somewhere on its path inhibitors have moved across the face, with no barrier calculated for that.", "r²SCAN+rVV10": 0.07, "rev-vdW-DF2": 0.28, "optB88-vdW": 0.02}, {"member": "bare Ru(0001)", "note": "Hf(NMe₂)₄ → C₈H₂₃HfN₄* + H*, by C–H scission. Somewhere on its path inhibitors have moved across the face, with no barrier calculated for that.", "r²SCAN+rVV10": 0.09, "rev-vdW-DF2": 0.31, "optB88-vdW": 0.1}, {"member": "bare W(110)", "note": "Hf(NMe₂)₄ → C₈H₂₃HfN₄* + H*, by C–H scission. Its product has a HfC₈H₂₃N₄ with no bond to the face or the layer. Whether that would stay wasn't calculated.", "r²SCAN+rVV10": 1.83, "rev-vdW-DF2": 2.05, "optB88-vdW": 1.92}], "agreement": {"margin": 0.1, "all methods": {"on_each_member's_sign": {"agree": 2, "disagree": 0, "too_close_to_tell": 2}, "on_each_pair's_order": {"agree": 5, "disagree": 0, "too_close_to_tell": 1}}, "rev-vdW-DF2 against r²SCAN+rVV10": {"on_each_member's_sign": {"agree": 2, "disagree": 0, "too_close_to_tell": 2}, "on_each_pair's_order": {"agree": 5, "disagree": 0, "too_close_to_tell": 1}, "mean_difference": 0.197, "mean_absolute_difference_as_percent_of_the_mean_size": 24.7, "mean_absolute_difference_in_changes_between_members_as_percent_of_their_mean_size": 2.7}, "optB88-vdW against r²SCAN+rVV10": {"on_each_member's_sign": {"agree": 2, "disagree": 0, "too_close_to_tell": 2}, "on_each_pair's_order": {"agree": 5, "disagree": 0, "too_close_to_tell": 1}, "mean_difference": -0.0475, "mean_absolute_difference_as_percent_of_the_mean_size": 12.2, "mean_absolute_difference_in_changes_between_members_as_percent_of_their_mean_size": 11.5}}}]}